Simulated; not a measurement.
{"title": "A molecule breaks one of a surface atom's bonds (the etchant: F₂; the proton's relay: none; the surface: diamond(111), with one F on each top C atom; the site: 1; the bond: to *C (a back bond); the atom's end groups: F₂; the atom's bonds to the solid: 2; the earlier steps: 1 × F₂)", "sort": "a molecule breaks one of a surface atom's bonds", "series": [{"series": "A molecule breaks one of a surface atom's bonds (the proton's relay: none; the surface: diamond(111), with one F on each top C atom; the site: 1; the bond: to *C (a back bond); the atom's end groups: F₂; the atom's bonds to the solid: 2; the earlier steps: 1 × F₂)", "what_changes": "the etchant", "here": "F₂"}, {"series": "A molecule breaks one of a surface atom's bonds (the etchant: F₂; the proton's relay: none; the atom's end groups: F₂; the atom's bonds to the solid: 2; the earlier steps: 1 × F₂; the kind of bond: one to the solid)", "what_changes": "the surface and its site, and where an atom has unlike bonds the one that breaks", "here": "diamond(111), with one F on each top C atom; site 1; (*C)₂CF₂; bond to *C (a back bond)"}, {"series": "A molecule breaks one of a surface atom's bonds (the etchant: F₂; the proton's relay: none; the surface: diamond(111), with one F on each top C atom; the site: 1; the atom's end groups at first: F; the kind of bond: one to the solid; the earlier steps' gas: F₂)", "what_changes": "the number of earlier steps on that atom", "here": "1, (*C)₂CF₂, bond to *C (a back bond)"}], "method": "The structures were to be converged with r²SCAN+rVV10 on a slab, in VASP 6.6.1, after any search for them with a learned potential.", "no_result": "The potential found no product of an earlier step that holds together. ", "run_times": ["r²SCAN+rVV10 relaxation in VASP, with the learned potential PET-MAD choosing the steps (128 atoms): 2,823 s on 32 vCPUs (AMD EPYC).", "r²SCAN+rVV10 single point in VASP, after a rough start in RPBE (128 atoms): 578 s on 32 vCPUs (AMD EPYC).", "search for the lowest product with the learned potential PET-MAD and D3(BJ) (130 atoms): 347 s on 16 vCPUs (AMD EPYC)."]}